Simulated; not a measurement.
{"material": "amorphous Mg₄₅Si₄₀Ta₁₅ oxynitride with 8% N", "family": "silicate, aluminate and oxynitride glasses", "design": {"Al": 0, "Mg": 45, "Sr": 0, "La": 0, "Y": 0, "Sc": 0, "Ta": 15, "Ti": 0, "nitrogen": 8}, "nominal_atomic_percent": {"Mg": 17.56, "Si": 15.61, "Ta": 5.85, "O": 56.1, "N": 4.88}, "method": "One small cell of this glass, which a learned potential quenched from the melt. r²SCAN in the DFT code relaxed the atoms without spin, in a cell whose volume the potential had set, and HSE06 was run on the result. A gap lies between a cell's highest filled and lowest empty levels at Γ, so tail and defect states count. The formation energy is from the elements' crystals and O₂ and N₂ molecules, with no correction. The quench is many orders of magnitude faster than any real melt's, and the glass has no hydrogen or pores, so a deposited film may be denser or lighter. This composition may crystallise, unmix or lose nitrogen when it is really melted.", "check_against_measurements": "None of these values has been checked against measurements.", "atoms_in_the_cell": {"Mg": 14, "N": 5, "O": 45, "Si": 13, "Ta": 5}, "shows_crystalline_order": false, "formation_energy_ev_per_atom": -2.732, "r2scan_gap_ev": 3.402, "hse06_gap_ev": 4.412, "relaxation": {"converged": true, "steps": 6, "energy_change_ev": -0.131, "largest_force_left_ev_per_angstrom": 0.047}, "structure_from_the_learned_potential": {"cubic_cell_side_angstrom": 10.144, "positions_angstrom": {"Mg": [[2.964, 9.57, 1.795], [3.547, 3.898, 5.552], [0.713, 7.324, 9.234], [6.587, 4.209, 1.808], [4.867, 4.67, 8.881], [5.626, 6.475, 5.338], [9.501, 2.683, 5.806], [8.695, 7.973, 4.448], [4.335, 2.039, 0.15], [0.517, 7.332, 2.232], [2.085, 1.41, 5.141], [7.96, 5.6, 7.238], [1.751, 2.333, 8.322], [1.237, 6.391, 4.903]], "N": [[8.677, 1.362, 2.498], [9.13, 9.859, 0.273], [6.765, 9.191, 2.086], [1.213, 0.523, 2.066], [7.734, 1.826, 5.172]], "O": [[3.617, 2.399, 4.192], [3.139, 3.45, 9.684], [6.493, 6.964, 7.063], [0.178, 1.617, 7.204], [7.151, 9.291, 4.856], [2.851, 5.319, 1.58], [2.19, 7.252, 6.68], [5.603, 5.917, 1.839], [5.715, 0.652, 6.58], [9.075, 6.274, 8.714], [9.86, 5.989, 3.697], [4.052, 1.169, 1.813], [0.794, 3.192, 1.767], [3.11, 2.035, 6.786], [7.833, 6.777, 0.891], [1.784, 4.825, 6.116], [0.185, 5.905, 0.757], [0.451, 8.879, 7.958], [2.22, 7.263, 3.354], [6.414, 8.617, 9.353], [4.442, 8.532, 7.527], [5.924, 3.19, 0.093], [4.24, 5.357, 4.305], [5.184, 6.571, 9.378], [8.168, 10.038, 7.144], [1.058, 0.811, 9.454], [7.486, 6.319, 4.603], [6.82, 4.236, 8.108], [8.941, 4.567, 5.802], [9.263, 8.683, 2.723], [0.224, 8.154, 5.409], [8.105, 1.993, 8.988], [5.011, 0.232, 3.956], [2.327, 9.788, 6.174], [1.402, 8.51, 0.623], [4.269, 8.066, 1.553], [6.088, 2.462, 2.97], [2.013, 5.871, 8.837], [3.962, 0.674, 9.018], [0.534, 3.658, 9.157], [8.035, 3.932, 3.353], [4.045, 5.191, 7.158], [8.136, 4.3, 0.295], [0.537, 2.159, 4.233], [5.158, 7.8, 3.975]], "Si": [[1.226, 8.609, 6.566], [7.672, 2.263, 3.575], [8.604, 5.174, 4.333], [7.212, 0.451, 5.945], [0.32, 1.832, 2.628], [0.695, 10.016, 0.611], [5.643, 7.681, 8.225], [7.308, 3.338, 9.337], [4.64, 1.642, 3.224], [6.0, 9.129, 3.634], [8.433, 9.824, 1.885], [8.822, 5.794, 0.075], [2.502, 5.731, 7.296]], "Ta": [[1.566, 4.304, 0.375], [3.845, 6.415, 2.765], [9.338, 0.569, 8.508], [4.006, 0.288, 7.261], [6.076, 7.647, 0.853]]}}, "structure_relaxed_by_dft": {"cubic_cell_side_angstrom": 10.144, "positions_angstrom": {"Mg": [[2.979, 9.548, 1.777], [3.536, 3.887, 5.545], [0.745, 7.337, 9.231], [6.6, 4.239, 1.794], [4.847, 4.668, 8.896], [5.633, 6.495, 5.333], [9.517, 2.696, 5.812], [8.704, 7.993, 4.435], [4.337, 2.027, 0.145], [0.516, 7.338, 2.227], [2.103, 1.377, 5.104], [7.962, 5.608, 7.24], [1.744, 2.32, 8.315], [1.247, 6.382, 4.887]], "N": [[8.696, 1.374, 2.514], [9.127, 9.881, 0.294], [6.78, 9.193, 2.115], [1.233, 0.527, 2.087], [7.739, 1.845, 5.173]], "O": [[3.616, 2.406, 4.164], [3.097, 3.407, 9.674], [6.48, 6.958, 7.072], [0.147, 1.635, 7.249], [7.148, 9.307, 4.855], [2.905, 5.286, 1.597], [2.163, 7.219, 6.687], [5.634, 5.942, 1.844], [5.719, 0.69, 6.602], [9.092, 6.274, 8.702], [9.86, 5.991, 3.686], [4.075, 1.148, 1.795], [0.802, 3.184, 1.756], [3.09, 2.009, 6.768], [7.863, 6.822, 0.865], [1.779, 4.813, 6.107], [0.198, 5.912, 0.751], [0.437, 8.876, 7.953], [2.224, 7.268, 3.33], [6.36, 8.632, 9.363], [4.441, 8.526, 7.514], [5.912, 3.205, 0.084], [4.249, 5.366, 4.313], [5.206, 6.547, 9.393], [8.146, 10.048, 7.145], [1.029, 0.807, 9.456], [7.491, 6.328, 4.597], [6.829, 4.23, 8.096], [8.954, 4.579, 5.799], [9.29, 8.703, 2.726], [0.227, 8.134, 5.402], [8.107, 1.987, 9.013], [4.993, 0.235, 3.968], [2.31, 9.776, 6.185], [1.407, 8.53, 0.62], [4.274, 8.06, 1.544], [6.089, 2.466, 2.957], [2.009, 5.832, 8.847], [3.969, 0.662, 8.99], [0.51, 3.65, 9.173], [8.032, 3.941, 3.355], [4.018, 5.148, 7.174], [8.127, 4.325, 0.294], [0.55, 2.173, 4.245], [5.144, 7.806, 3.98]], "Si": [[1.224, 8.588, 6.568], [7.67, 2.276, 3.572], [8.611, 5.188, 4.337], [7.21, 0.47, 5.94], [0.325, 1.835, 2.643], [0.682, 10.021, 0.635], [5.622, 7.662, 8.241], [7.304, 3.344, 9.339], [4.647, 1.638, 3.209], [5.989, 9.13, 3.646], [8.438, 9.833, 1.899], [8.835, 5.81, 0.067], [2.482, 5.703, 7.3]], "Ta": [[1.542, 4.284, 0.361], [3.839, 6.402, 2.76], [9.331, 0.557, 8.512], [4.008, 0.28, 7.246], [6.091, 7.662, 0.874]]}}, "run_times": ["a learned potential's quench at 7 K/ps in LAMMPS, 4 melts to a run, 4 runs (397 to 400 atoms): 2,843 to 4,220 s each on 4 vCPUs (AMD EPYC, Intel Xeon).", "a learned potential's quench of 6 small cells in LAMMPS (79 atoms): 208 s on 4 vCPUs (AMD EPYC).", "r²SCAN relaxation, 6 runs (79 to 82 atoms): 35 to 83 s each on 16 vCPUs (Intel Xeon).", "r²SCAN single point, 6 runs (79 to 82 atoms): 5 to 14 s each on 16 vCPUs (AMD EPYC, Intel Xeon).", "HSE06 single point, 6 runs (79 to 82 atoms): 20 to 41 s each on 16 vCPUs (Intel Xeon)."]}